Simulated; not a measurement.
{"property": "nucleation of a metal on a surface: a small cluster, flat against heaped", "metal": "Mo", "atoms": 6, "substrate": "bare C54-TiSi₂(001)", "series": ["Mo clusters on bare C54-TiSi₂(001), by the number of atoms", "Clusters of 6 atoms on bare C54-TiSi₂(001), by the metal", "Clusters of 6 Mo atoms, by the substrate"], "slab": "The slab was cut from the bulk crystal, with 4 atomic layers. The lowest 2 are held at the bulk's places. Its cell has 96 atoms. This four-layer slab takes a slight (2×1) distortion, which is calculated and not a measured one. This clean face is only metastable. ", "method": "Plane-wave PAW DFT, with a dipole correction, a 3×3 k-mesh and 0.15 eV of Gaussian smearing, from which the energies are extrapolated to none. r²SCAN+rVV10 (cutoff 450 eV) chose the structures. RPBE (420 eV) and PBEsol (420 eV) relaxed those again wherever they give a value, with no wider search. All are on r²SCAN+rVV10's lattice. In the DFT code each final energy had a search for lower electronic states with collinear spins, which doesn't try every magnetic order. There is no spin–orbit, zero-point or thermal term, and no vibrations were calculated. The free atom is in each method's lowest state, which needn't be the real atom's.", "search": "The learned potentials PET-MAD-S v1.6.0 and PET-OMat-S v1.0.0 (with D3) and a third one relaxed 570 random, grown and altered starts, and any that split or came within 4.3 Å of its periodic image was dropped. r²SCAN+rVV10 at 450 eV on a 2×2 k-mesh shifted off Γ began to relax 26 of their low structures, and went on with 8, of which 5 had the full settings. A potential also chose some of the relaxations' steps, but every structure here ends on DFT's own forces (at most 0.06 eV/Å, or 0.08 in the other relaxed methods).", "definitions": "A cluster is heaped if an atom sits on top of others, or stands over 1.2 Å above one and clearly further from the slab, so an upright one counts. Any other is called flat, and can be tilted, puckered or even three-dimensional. Either may be a saddle. One under which a bond of the slab has parted counts apart, as reacted. Reactions, alloying and defects weren't searched for. But for their difference, the energies are of the lower of flat and heaped, and a positive binding is a gain.", "known_errors": "This method missed our own marks against measurements. In r²SCAN+rVV10, dimers' binding on metals had a median error of 47% (0.09 eV; always guessing the measured median gives 34%), too strong in 6 of 14, with the right sign in 10 of 11 changes over 0.1 eV. Lone atoms' binding, nearly all on metals, had a median error of 26% (0.53 eV; always guessing the measured median gives 15%), too strong in 21 of 26, with the right sign in 48 of 62 changes over 0.1 eV. Whether the flat cluster of six is the lower gave the observed wetting in 50 of 59 pairs, and wrongly said 'wets' in 9 and 'does not wet' in 0, while guessing that metals alone are wetted gets 50. No nitride, silica or passivated face was among these. A search of twice the effort from another seed, on 25 random pairs of this sort, ended over 0.1 eV lower for 8 of 129 structures and as much higher for 1 (by at most 1.2 eV, or 11% of that one's binding against free atoms). It found 6 forms that the first hadn't, and missed 3. With a denser mesh (and a metal one layer thicker) or a wider sheet, the binding per atom of 12 clusters of four against free atoms moved by at most 0.09 eV (2%). Heaped less flat moved by at most 0.11 eV (10% of its mean size), but for one case whose new search missed the lowest heap, by 2.0 eV.", "doubts": ["Some of these results are doubtful; see the notes after them."], "energies_eV": {"heaped less flat, for the whole cluster (positive if flat is lower)": {"r²SCAN+rVV10": -0.13, "RPBE": -0.21, "PBEsol": -0.12}, "binding per atom, against lone adatoms": {"r²SCAN+rVV10": 0.82, "RPBE": 0.76, "PBEsol": 0.86}, "binding of the last atom, against a lone adatom": {"r²SCAN+rVV10": 0.7, "RPBE": 0.62, "PBEsol": 0.72}, "energy per atom over the bulk metal": {"r²SCAN+rVV10": 1.3, "RPBE": 1.08, "PBEsol": 1.24}, "binding per atom, against free atoms": {"r²SCAN+rVV10": 4.69, "RPBE": 4.57, "PBEsol": 5.88}, "binding against two clusters, of 4 and 2 atoms": {"r²SCAN+rVV10": 0.71, "RPBE": 0.72, "PBEsol": 0.77}, "binding against two clusters, of 3 and 3 atoms": {"r²SCAN+rVV10": 1.63, "RPBE": 1.38, "PBEsol": 1.6}}, "agreement_on_the_sign": {"heaped less flat, for the whole cluster (positive if flat is lower)": "all 3 methods agree", "binding per atom, against lone adatoms": "all 3 methods agree"}, "reacted_over_the_lowest_intact_in_r²SCAN+rVV10_eV": -2.56, "structures_in_r²SCAN+rVV10": {"surface_cell_ang": [[12.55, 0.0], [-1.76, 12.49]], "flat": {"shape": "planar", "raised_atoms": 0, "distances_between_neighbours_ang": [2.37, 2.42, 2.48, 2.51, 2.52, 2.6, 2.84, 3.11, 3.14], "each_atom's_nearest_in_the_slab_ang": ["Si 2.41, Si 2.47", "Si 2.44, Si 2.53, Ti 2.60", "Si 2.48, Ti 2.76, Si 2.82", "Si 2.47, Si 2.52, Ti 2.52", "Si 2.46, Ti 2.63", "Si 2.42, Si 2.57, Ti 2.64"], "heights_over_the_clean_slab's_highest_atom_but_H_ang": [1.89, 1.86, 2.02, 1.84, 2.0, 1.87], "largest_move_of_a_slab_atom_but_H_ang": 0.38, "bader_charge_e": -0.67, "atoms'_Hirshfeld_moments_muB": [-0.3, 0.3, -0.4, 0.5, -0.1, 0.1], "moment_of_the_cell_muB": 0.5, "work_function_eV": 3.85, "binding_within_the_cluster_lifted_off_and_frozen_eV": 11.79, "binding_of_that_frozen_cluster_to_the_slab_eV": 16.22, "distance_to_its_periodic_image_ang": 7.4, "atoms_from_its_middle_ang": ["Mo -1.33 2.56 -0.02", "Mo 1.70 -0.20 -0.06", "Mo -0.80 0.02 0.11", "Mo 1.03 2.56 -0.07", "Mo 0.90 -2.59 0.09", "Mo -1.50 -2.35 -0.05"], "nearest_slab_atoms_ang": ["Si -2.20 1.37 -1.93", "Si -1.22 -1.07 -2.08", "Si 1.52 -1.57 -2.07", "Si -0.25 3.90 -1.78", "Si 2.55 3.14 -1.93", "Ti 0.58 1.05 -2.04", "Si 3.37 0.66 -1.75", "Si -3.08 -3.29 -1.84", "Ti -0.29 -3.65 -2.00", "Si 2.36 -4.17 -1.76", "Ti -2.90 4.07 -1.95"]}, "heaped": {"shape": "three-dimensional", "raised_atoms": 1, "distances_between_neighbours_ang": [2.42, 2.42, 2.47, 2.48, 2.71, 2.71, 2.8, 2.81, 2.87, 3.01], "each_atom's_nearest_in_the_slab_ang": ["Si 2.45, Si 2.49, Ti 2.70", "Si 2.38, Ti 2.40, Si 2.50", "Si 2.49, Ti 2.54, Si 2.55", "Si 2.44, Si 2.57, Ti 2.58", "Si 2.40, Si 2.52, Ti 2.61", "Si 3.71"], "heights_over_the_clean_slab's_highest_atom_but_H_ang": [1.83, 1.45, 1.82, 1.89, 1.85, 3.29], "largest_move_of_a_slab_atom_but_H_ang": 0.46, "bader_charge_e": -0.48, "atoms'_Hirshfeld_moments_muB": [0.2, 0.8, -0.1, 0.1, 0.0, 0.0], "moment_of_the_cell_muB": 1.6, "work_function_eV": 3.76, "binding_within_the_cluster_lifted_off_and_frozen_eV": 10.55, "binding_of_that_frozen_cluster_to_the_slab_eV": 17.59, "distance_to_its_periodic_image_ang": 7.4, "atoms_from_its_middle_ang": ["Mo -0.19 -1.52 -0.19", "Mo -2.87 -1.43 -0.57", "Mo -1.25 1.07 -0.20", "Mo 2.35 -0.57 -0.14", "Mo 1.36 2.12 -0.17", "Mo 0.60 0.33 1.27"], "nearest_slab_atoms_ang": ["Si -3.70 -3.05 -2.11", "Si 0.15 1.61 -2.19", "Ti -1.51 -0.40 -2.26", "Si 1.11 -0.97 -2.20", "Si -0.94 -3.09 -1.97", "Si -4.30 0.24 -1.75", "Si 2.00 3.73 -2.00", "Si -2.61 2.32 -1.96", "Si 3.83 -1.68 -1.92", "Ti 2.82 1.08 -2.07"]}, "reacted": {"shape": "three-dimensional", "distances_between_neighbours_ang": [2.32, 2.35, 2.53, 2.59, 2.6, 2.71, 2.76, 2.77, 2.89, 3.01, 3.14], "each_atom's_nearest_in_the_slab_ang": ["Si 2.42, Ti 2.60, Si 2.65", "Si 2.62, Si 2.76, Ti 2.90", "Si 2.47, Si 2.52, Si 2.53, Si 2.62, Si 2.64, Ti 2.74", "Si 2.49, Si 2.55, Si 2.66, Ti 2.67, Si 2.80, Si 2.81", "Si 2.69, Ti 2.99", "Si 2.55, Si 2.59, Si 2.64, Ti 2.78"], "heights_over_the_clean_slab's_highest_atom_but_H_ang": [1.82, 2.05, -0.07, -0.12, 2.0, 2.23], "slab_bonds_parted": {"Si–Si": 12, "Si–Ti": 8, "Ti–Ti": 1}, "largest_move_of_a_slab_atom_but_H_ang": 2.13, "bader_charge_e": 0.19, "atoms'_Hirshfeld_moments_muB": [0.0, 0.0, 0.0, 0.0, 0.0, 0.0], "moment_of_the_cell_muB": 0.0, "work_function_eV": 4.08, "distance_to_its_periodic_image_ang": 9.2, "atoms_from_its_middle_ang": ["Mo 0.66 -2.01 0.50", "Mo -1.68 -1.08 0.73", "Mo 2.12 1.37 -1.39", "Mo -0.52 0.17 -1.44", "Mo 0.98 0.31 0.69", "Mo -1.55 1.23 0.91"], "nearest_slab_atoms_ang": ["Si -0.75 -2.63 -1.37", "Si 4.32 2.46 -1.60", "Si -2.98 0.28 -1.10", "Si 0.97 0.54 -3.47", "Si 0.19 2.66 -0.36", "Si -4.00 1.77 0.48", "Ti 2.30 -1.36 -1.41", "Si 2.63 2.84 -3.49", "Si 4.40 0.13 -0.90", "Si 2.31 -3.81 -0.51", "Si -1.79 1.26 -3.50", "Ti -1.01 -1.33 -3.58", "Ti 2.26 4.15 -1.33", "Ti -2.24 2.65 -1.39", "Ti 3.57 0.25 -3.55", "Ti -3.32 -2.09 -1.44"]}}, "lone_adatom": {"binding_against_the_free_atom_eV": {"r²SCAN+rVV10": 3.87, "RPBE": 3.81, "PBEsol": 5.03}, "in_r²SCAN+rVV10": {"each_atom's_nearest_in_the_slab_ang": ["Si 2.30, Si 2.31, Ti 2.60"], "heights_over_the_clean_slab's_highest_atom_but_H_ang": [1.63], "largest_move_of_a_slab_atom_but_H_ang": 0.29, "bader_charge_e": -0.58, "atoms'_Hirshfeld_moments_muB": [0.4], "moment_of_the_cell_muB": 0.6, "work_function_eV": 3.62}}, "free_atom's_unpaired_electrons": {"r²SCAN+rVV10": 6.0, "RPBE": 6.0, "PBEsol": 6.0}, "bulk_metal_cohesive_energy_eV": {"r²SCAN+rVV10": 5.99, "RPBE": 5.65, "PBEsol": 7.12}, "clean_slab_in_r²SCAN+rVV10": {"work_function_eV": 3.84}, "other_runs": "Those of the lone adatom, the clean slab and the other references are in this pair's record of two atoms, and each smaller cluster's in its own.", "notes_on_the_results": {"doubts": ["With 1, 2, 3, 4, 5 and 6 Mo a reacted structure lies lower in r²SCAN+rVV10, so the intact ones that the energies use are only metastable.", "The program questioned the state or energy of the flat cluster in r²SCAN+rVV10 (unconfirmed_state)."]}, "run_times": ["relaxations with a learned potential, and not DFT, 5 runs (102 atoms): 1 to 38 s each on one shared H100.", "search for a cluster's structures on the learned potential PET-MAD-S v1.6.0 (102 atoms): 1,354 s on 8 vCPUs (AMD EPYC).", "search for a cluster's structures on the learned potential PET-OMat-S v1.0.0 (102 atoms): 598 s on 8 vCPUs (Intel Xeon).", "r²SCAN+rVV10 points of a first look at a cluster, in the DFT code, 11 runs (102 atoms): 154 to 791 s each on 16 vCPUs (AMD EPYC, Intel Xeon).", "r²SCAN+rVV10 points of a first look at a cluster (first steps chosen on PET-MAD-S v1.6.0, corrected to them), in the DFT code, 9 runs (102 atoms): 140 to 895 s each on 16 vCPUs (AMD EPYC, Intel Xeon).", "r²SCAN+rVV10 points of a first look at a cluster (first steps chosen on PET-OMat-S v1.0.0, corrected to them), in the DFT code, 6 runs (102 atoms): 158 to 518 s each on 16 vCPUs (AMD EPYC, Intel Xeon).", "r²SCAN+rVV10 points that relax a cluster, in the DFT code, 2 runs (102 atoms): 267 to 1,417 s each on 16 vCPUs (Intel Xeon).", "r²SCAN+rVV10 points that relax a cluster (first steps chosen on PET-OMat-S v1.0.0, corrected to them), in the DFT code, 2 runs (102 atoms): 83 to 568 s each on 16 vCPUs (AMD EPYC, Intel Xeon).", "r²SCAN+rVV10 points that relax a cluster, in the DFT code, 2 runs (102 atoms): 316 to 424 s each on 8 vCPUs (AMD EPYC, Intel Xeon).", "r²SCAN+rVV10 points that relax a cluster, with the search for lower states, in the DFT code, 3 runs (102 atoms): 543 to 3,603 s each on 32 vCPUs (AMD EPYC, Intel Xeon).", "r²SCAN+rVV10 points that relax a cluster, with the search for lower states (first steps chosen on PET-OMat-S v1.0.0, corrected to them), in the DFT code, 2 runs (102 atoms): 408 to 421 s each on 32 vCPUs (AMD EPYC).", "RPBE points that relax a cluster, with the search for lower states, in the DFT code (102 atoms): 596 s on 32 vCPUs (AMD EPYC).", "PBEsol points that relax a cluster, with the search for lower states, in the DFT code (102 atoms): 349 s on 32 vCPUs (AMD EPYC).", "r²SCAN+rVV10 single points of a cluster lifted off its slab, with the search for lower states, in the DFT code, 2 runs (6 atoms): 165 to 296 s each on 8 vCPUs (AMD EPYC).", "RPBE points that relax a cluster, with the search for lower states (first steps chosen on PET-OMat-S v1.0.0, corrected to them), in the DFT code (102 atoms): 427 s on 32 vCPUs (AMD EPYC).", "PBEsol points that relax a cluster, with the search for lower states (first steps chosen on PET-OMat-S v1.0.0, corrected to them), in the DFT code (102 atoms): 357 s on 32 vCPUs (AMD EPYC)."]}